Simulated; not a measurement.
{"film": "amorphous InGaZnO₄ (cooled at 270 K/ps)", "defect": "one H in an oxygen vacancy", "series": "Single H atoms in oxygen vacancies in amorphous InGaZnO₄ (cooled at 270 K/ps), from site to site", "method": "Plane-wave PAW DFT in our DFT code, at the one k-point (¼, ¼, ¼) and at the film's own fixed lattice. r²SCAN found the structures, with the middle of a smooth cutoff at 330 eV in the searches and then at 540 eV. HSE06, DD-PBE0 and HISS are single points at those structures, at 510 eV. DD-PBE0 has 1/ε∞ = 0.279 of exact exchange, by the film's calculated ε∞, and HISS is a double range-separated hybrid. An even number of electrons was relaxed without spin, and then tested for a lower magnetic state in r²SCAN, but in the hybrids only at saddles with a narrow gap. \"HSE06, relaxed\" is no single point, but has each structure converged again in HSE06. At each charge DFT relaxed starting structures about the site, and for a full shell that stayed there a learned potential proposed more. The lowest form at the site was taken, which needn't be the lowest in the cell. Where hops were searched, it then settled, step by step, into any lower minimum that it reaches with its electrons kept, either over less than 0.2 eV or, if that minimum is no hop away, by a way no higher than its lowest hop. Values are for the settled form unless they say otherwise. Only forms with the H on metal were searched, and a hydroxyl beside trapped electrons may lie lower. Further electrons count as the defect's if a metal within 4.2 Å of the H has a good share of them, so their trap may be a new bond beside it. Some starts at −1 moved metals or an O by 1 to 3 Å to make room for one, and how fast such a form arises is unknown. The learned potential followed up only the first round of those starts, and only where that gave a new or lower form. A hop moves an O or H by over 1.5 Å to another site, or changes what an H is bonded to. It keeps any trapped electrons at every minimum and saddle on its way, and in r²SCAN has a barrier back of at least 0.15 eV. Its barrier is r²SCAN's highest saddle over the start, with no zero-point energy or correction for images. Where it has several, those within 0.1 eV of that one were tested too, and some lower ones, as where its prefactor is large. Its rate adds the waiting time over any of them that lengthens the wait by a quarter or more in some method. An untested one may still be the slowest. A rate is along that one way, and counts no time in any minimum but the start. A hop's end may fall further. A single hop may be undone, so these aren't the activation energies of diffusion. Climbing-image nudged elastic bands (NEBs) ran towards the likeliest neighbouring minima. A saddle was sought at each hump, and any that converged was relaxed down both sides, until saddles, or NEBs with no hump, joined the two ends, or a few rounds had run. The lowest hops found are given, with each sort of end in turn. Rates are from harmonic transition-state theory with quantum modes and no thermal expansion, times Skodje and Truhlar's tunnelling factor for a parabolic barrier. A prefactor is one saddle's rate divided by exp(−barrier/kT), so it includes the zero-point energy, which the barrier leaves out. Every method's rate has r²SCAN's prefactor, in which any other mode within 15 cm⁻¹ of zero counts as 15. The modes are the whole cell's, at the lower cutoff. Structures and charges are r²SCAN's. In, Ga and Zn count as bonded to O within 2.65, 2.35 and 2.5 Å, and to H within 2.45, 2.2 and 2.25. A bond to O is broken or made if it passes that by 0.15 Å on both sides. Coordinates are in Å from the O, the vacant site, the H or the middle of two H.", "film's_making": "The film is modelled by 8 cubic, periodic and stoichiometric cells of 168 atoms, with no surface and no hydrogen of their own. A learned potential cooled each from a melt, at 270 K/ps from 1,900 to 700 K, at no pressure. r²SCAN relaxed the cells to zero pressure, though a cube keeps a shear stress of about 1 GPa, and aged them: it put a vacancy (neutral, and +2) or a proton at each O, or a hydride beside each metal atom, relaxed, undid that and relaxed again, and kept any form that was over 0.04 eV lower with no O–O or metal–metal bond. A wider search can still find lower ones. A sputtered or ALD film isn't made so, and its structure may differ.", "known_errors": "At 34 sites r²SCAN's search was repeated with twice the effort and another seed. Of their 50 lowest barriers, 37 stayed within 0.05 eV. The rest moved by a median of 24%, and three several-fold, mostly as the defect began in another form. At the full cutoff and with opposite finite differences, 12 hops' r²SCAN prefactors moved by 0.08 of a decade (root mean square; 20%), but the harmonic approximation itself wasn't tested. Converged again in cells eight times as large, in r²SCAN at the lower cutoff, 61 barriers moved by 0.10 eV (root mean square; 12% of their mean), and most where the defect rearranges the film widely. Nine more had saddles whose filled level lay over r²SCAN's conduction edge or within 0.3 eV of it, and at least four of those ionised. Even with their electrons kept at the defect, the nine fell by 25% on average (17% in HSE06 at those structures), and two by over 75%. At the same structures, 31 r²SCAN barriers differed in VASP by 0.05 eV (root mean square; 6%). Against the RPA at the same structures, 36 barriers of defects with H were on average 12% lower in r²SCAN, and 7 to 8% in HSE06 and DD-PBE0, while HISS's scattered by 12%. For 24 of bare vacancies, the root mean square difference was 5% in HSE06 and DD-PBE0, 10% in r²SCAN and 14% in HISS.", "lab_check": "We found no measured barrier or rate that is known to be this defect's, so these values are unchecked. Models of films' anneals and transistors' drift that were built on like calculations have missed their tests against measurements.", "cell": {"atoms": "In24 Ga24 Zn24 O96", "side_Å": 12.91, "film's_density_g/cm³": 5.75}, "site": "cell 6, site 100 (In2GaZn), an O that was chosen at random, apart from its cell's others", "charges": [{"charge": "+1", "start": {"vacant_O_site_in_the_perfect_film": {"its_metals_(and_how_many_O_each_has)": "Ga at 1.83 Å (4 O), Zn at 2.03 Å (5 O), In at 2.20 Å (5 O), In at 2.27 Å (6 O)", "Bader_charge_e": -1.3, "electron's_potential_energy_over_the_mean_at_O_eV": -0.07}, "hydrogen_is": "H on metal", "hydrogen": [{"nearest_O_Å": 2.549, "its_metals": "Ga at 1.59 Å (3 O), In at 2.36 Å (4 O)", "Bader_charge_e": -0.44}]}, "search": "36 relaxations at neighbouring places, 28 NEBs and 38 saddles", "ionising": "It can give electrons to the conduction band, as it becomes a hydroxyl. In r²SCAN the lowest such way found has its top 1.15 eV over the start. That is only an upper bound, and has no rate, since the band lies well over its true edge at this k-point.", "hops": [{"hop": "from H on metal to a hydroxyl", "saddles_on_the_way": 3, "H_moves_Å": [2.0], "film's_change": {"furthest_move": "Ga by 0.97 Å", "move_over_0.5_Å": "1 Ga, 1 O and 1 In", "bonds_broken": "2 In–O and 1 Ga–O", "bonds_made": "1 In–O and 1 Ga–O"}, "saddle": {"its_unstable_mode_moves_most": "H", "hydrogen": [{"nearest_O_Å": 1.401, "next_O_Å": 2.69, "between_those_O_Å": 3.32, "nearest_O's_metals": "Ga at 1.86 Å (4 O), Zn at 2.00 Å (5 O), In at 2.21 Å (5 O)", "its_metals": "Ga at 1.71 Å (3 O)", "Bader_charge_e": 0.02}], "atoms_within_3.5_Å_of_the_moving_H_xyz": "H 0.00 0.00 0.00; O 0.30 -0.37 -1.32; Ga 0.02 1.25 1.16; In -1.83 -0.79 -1.66; Zn 0.59 -2.34 -1.07; O -0.21 2.68 -0.11; O -1.35 -2.38 -0.41; In 0.04 -1.80 2.12; O 1.71 1.20 1.90; O 1.38 -2.41 0.71; Ga 1.50 0.42 -2.50; O -1.98 1.19 -2.25; Ga -1.80 2.54 -1.04; O -1.10 1.86 2.66", "imaginary_wavenumber_cm⁻¹": 1139}, "end": {"hydrogen_is": "a hydroxyl", "hydrogen": [{"nearest_O_Å": 0.978, "next_O_Å": 2.65, "between_those_O_Å": 3.21, "nearest_O's_metals": "Ga at 1.89 Å (4 O), Zn at 2.09 Å (5 O), In at 2.36 Å (5 O)", "Bader_charge_e": 0.54}], "trapped_electrons": {"of_the_highest_filled_level": "Ga with 3 O has 25% (and gains 0.87 e), In with 4 O has 6% (and gains 0.23 e)", "closest_of_those_metals": "Ga–In at 2.96 Å, against 3.40 in the perfect film"}}, "end_over_the_start_eV": {"r²SCAN": 0.25, "HSE06": 0.25, "DD-PBE0": 0.29, "HISS": 0.46, "HSE06, relaxed": 0.22}, "barrier_eV": {"r²SCAN": 0.86, "HSE06": 0.92, "DD-PBE0": 0.95, "HISS": 1.1, "HSE06, relaxed": 0.89}, "barrier's_range_across_methods": {"eV": 0.25, "percent_of_their_mean": 26}, "repeats": [{"method": "Exact exchange with RPA correlation in our DFT code, on r²SCAN's orbitals, with a screening cutoff of 200 eV and at the same k-point and structures. The program warns of so coarse a mesh, but in one InGaZnO₄ cell a 2×2×2 one moved a level and two barriers by under 0.01 eV (about 1% of a barrier).", "barrier_eV": 1.06}], "zero-point_change_eV": -0.07, "rates": {"100 °C": {"prefactor_THz": 450.0, "log10_of_the_rate_per_second": {"r²SCAN": 3.1, "HSE06": 2.3, "DD-PBE0": 1.8, "HISS": -0.2, "HSE06, relaxed": 2.6}, "range_in_decades": 3.3, "H's_rate_over_D's": 3.2}, "250 °C": {"prefactor_THz": 180.0, "log10_of_the_rate_per_second": {"r²SCAN": 6.0, "HSE06": 5.4, "DD-PBE0": 5.1, "HISS": 3.6, "HSE06, relaxed": 5.7}, "range_in_decades": 2.4, "H's_rate_over_D's": 2.1}, "400 °C": {"prefactor_THz": 130.0, "log10_of_the_rate_per_second": {"r²SCAN": 7.7, "HSE06": 7.2, "DD-PBE0": 7.0, "HISS": 5.8, "HSE06, relaxed": 7.4}, "range_in_decades": 1.8, "H's_rate_over_D's": 1.8}}}, {"hop": "from H on metal to a hydroxyl", "saddles_on_the_way": 1, "H_moves_Å": [2.34], "film's_change": {"furthest_move": "In by 0.36 Å"}, "saddle": {"its_unstable_mode_moves_most": "H", "hydrogen": [{"nearest_O_Å": 1.361, "next_O_Å": 2.67, "between_those_O_Å": 3.55, "nearest_O's_metals": "Zn at 1.99 Å (4 O), Zn at 1.99 Å (4 O), In at 2.06 Å (4 O)", "its_metals": "Ga at 1.72 Å (3 O), Zn at 2.19 Å (4 O)", "Bader_charge_e": 0.05}], "atoms_within_3.5_Å_of_the_moving_H_xyz": "H 0.00 0.00 0.00; O -0.58 0.76 0.97; Ga 1.09 -0.12 -1.32; Zn -1.80 -0.81 0.96; O 2.65 -0.04 -0.27; O 0.62 1.58 -2.09; Zn -1.39 2.40 0.19; O 1.32 -1.57 1.96; O -2.10 1.49 -1.36; O -1.19 -2.67 0.78; In 0.84 -2.89 0.36; In 0.23 1.57 2.69; Ga 2.92 -0.88 1.40; O 1.25 -1.12 -2.96; Ga -1.05 1.55 -2.87", "imaginary_wavenumber_cm⁻¹": 1209}, "end": {"hydrogen_is": "a hydroxyl", "hydrogen": [{"nearest_O_Å": 0.977, "next_O_Å": 2.25, "between_those_O_Å": 3.23, "nearest_O's_metals": "Zn at 2.07 Å (4 O), Zn at 2.08 Å (4 O), In at 2.16 Å (4 O)", "Bader_charge_e": 0.59}], "trapped_electrons": {"of_the_highest_filled_level": "Ga with 3 O has 24% (and gains 0.77 e), In with 4 O has 10% (and gains 0.32 e)", "closest_of_those_metals": "Ga–In at 2.88 Å, against 3.40 in the perfect film"}}, "end_over_the_start_eV": {"r²SCAN": 0.35, "HSE06": 0.35, "DD-PBE0": 0.41, "HISS": 0.63, "HSE06, relaxed": 0.35}, "barrier_eV": {"r²SCAN": 1.06, "HSE06": 1.14, "DD-PBE0": 1.19, "HISS": 1.38, "HSE06, relaxed": 1.14}, "barrier's_range_across_methods": {"eV": 0.33, "percent_of_their_mean": 28}, "zero-point_change_eV": -0.08, "rates": {"100 °C": {"prefactor_THz": 300.0, "log10_of_the_rate_per_second": {"r²SCAN": 0.2, "HSE06": -0.9, "DD-PBE0": -1.7, "HISS": -4.2, "HSE06, relaxed": -0.9}, "range_in_decades": 4.4, "H's_rate_over_D's": 3.6}, "250 °C": {"prefactor_THz": 99.0, "log10_of_the_rate_per_second": {"r²SCAN": 3.8, "HSE06": 3.0, "DD-PBE0": 2.5, "HISS": 0.7, "HSE06, relaxed": 3.0}, "range_in_decades": 3.1, "H's_rate_over_D's": 2.2}, "400 °C": {"prefactor_THz": 64.0, "log10_of_the_rate_per_second": {"r²SCAN": 5.9, "HSE06": 5.3, "DD-PBE0": 4.9, "HISS": 3.5, "HSE06, relaxed": 5.3}, "range_in_decades": 2.4, "H's_rate_over_D's": 1.8}}}, {"hop": "H moves among the metals", "saddles_on_the_way": 1, "H_moves_Å": [2.94], "film's_change": {"furthest_move": "O by 1.11 Å", "move_over_0.5_Å": "3 O, 1 Ga and 1 Zn", "bonds_broken": "2 In–O and 1 Zn–O", "bonds_made": "1 Ga–O and 2 Zn–O"}, "saddle": {"its_unstable_mode_moves_most": "H", "hydrogen": [{"nearest_O_Å": 2.03, "its_metals": "In at 1.73 Å (4 O)", "Bader_charge_e": -0.26}], "atoms_within_3.5_Å_of_the_moving_H_xyz": "H 0.00 0.00 0.00; In 1.10 0.33 1.29; O -0.18 -0.17 -2.01; O -0.72 0.99 2.32; O 2.59 -0.33 -0.53; In -1.23 -1.77 1.69; Zn 1.74 0.02 -2.23; O -0.38 -2.85 -0.02; In -0.30 -2.22 -1.98; O 0.91 -1.52 2.44; O -2.82 -1.29 0.53; Zn -3.01 -0.37 -1.19; In -0.83 1.48 -2.91; O 1.60 2.10 -2.27", "imaginary_wavenumber_cm⁻¹": 186}, "end": {"hydrogen_is": "H on metal", "hydrogen": [{"nearest_O_Å": 2.438, "its_metals": "In at 1.80 Å (4 O), In at 1.95 Å (4 O)", "Bader_charge_e": -0.38}]}, "end_over_the_start_eV": {"r²SCAN": 1.59, "HSE06": 1.42, "DD-PBE0": 1.4, "HISS": 1.36, "HSE06, relaxed": 1.41}, "barrier_eV": {"r²SCAN": 1.87, "HSE06": 1.8, "DD-PBE0": 1.8, "HISS": 1.85, "HSE06, relaxed": 1.79}, "barrier's_range_across_methods": {"eV": 0.08, "percent_of_their_mean": 5}, "zero-point_change_eV": -0.03, "rates": {"100 °C": {"prefactor_THz": 150.0, "log10_of_the_rate_per_second": {"r²SCAN": -11.1, "HSE06": -10.2, "DD-PBE0": -10.1, "HISS": -10.8, "HSE06, relaxed": -10.0}, "range_in_decades": 1.1, "H's_rate_over_D's": 1.4}, "250 °C": {"prefactor_THz": 150.0, "log10_of_the_rate_per_second": {"r²SCAN": -3.9, "HSE06": -3.2, "DD-PBE0": -3.2, "HISS": -3.6, "HSE06, relaxed": -3.1}, "range_in_decades": 0.8, "H's_rate_over_D's": 1.3}, "400 °C": {"prefactor_THz": 140.0, "log10_of_the_rate_per_second": {"r²SCAN": 0.1, "HSE06": 0.7, "DD-PBE0": 0.7, "HISS": 0.3, "HSE06, relaxed": 0.8}, "range_in_decades": 0.6, "H's_rate_over_D's": 1.3}}}]}], "note_on_the_runs": "A run of rough relaxations has up to four, with the time of all and the steps of the longest.", "run_times": ["rough r²SCAN relaxations of a search, in our DFT code, 9 runs (168 atoms): 339 to 739 s each on 8 vCPUs (AMD EPYC).", "rough r²SCAN bands, with their saddles and descents, in our DFT code, 28 runs (168 atoms): 288 to 3,574 s each on 8 vCPUs (AMD EPYC, Intel Xeon).", "r²SCAN saddle search and single point, in our DFT code, 4 runs (168 atoms): 259 to 302 s each on 8 vCPUs (AMD EPYC).", "single points in HSE06, DD-PBE0, HISS, with the search for lower states, in our DFT code, 6 runs (168 atoms): 38 to 75 s each on one H200.", "HSE06 saddle search and single point, in our DFT code, 3 runs (168 atoms): 29 to 30 s each on one H200.", "r²SCAN relaxation and single point, in our DFT code, 3 runs (168 atoms): 182 to 196 s each on 8 vCPUs (AMD EPYC).", "HSE06 relaxation and single point, in our DFT code, 3 runs (168 atoms): 22 to 25 s each on one H200.", "the whole cell's rough r²SCAN force constants, by finite differences, in our DFT code, 4 runs (168 atoms): 163 to 192 s each on one H200.", "single point with r²SCAN, then the RPA, in our DFT code, 2 runs (168 atoms): 88 to 91 s each on one H200."]}